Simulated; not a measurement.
{"formula": "NiPd2Pt2", "space_group": "I4/mmm", "property": "pair of antisites", "of": {"defect": "Pd and Pt on each other's sites", "charge": 0}, "method": {"name": "r²SCAN supercell, relaxed in a fixed cell", "program": "dft", "known_error": "It wasn't checked against measurement; in our tests larger cells changed it by up to 0.52 eV, and may change it by more where the two atoms aren't neighbours or leave their sites."}, "notes": ["Two nearby atoms of unlike elements, from among Ni, Pd and Pt, were exchanged in a ferromagnetic supercell of 60 atoms that repeats every 9.9 Å, and all atoms were relaxed in the fixed cell.", "The values leave out spin–orbit coupling.", "The remaining notes are on the crystal's structure and ground state.", "r²SCAN can give a metal moments that are too large, or that the real one lacks, and can choose the wrong order."], "values": {"energy_to_exchange_two_nearby_atoms_eV": 0.14}, "structure": {"cell": {"a": 2.737, "c": 19.079}, "sites": [["Ni", "2a", 0, 0, 0], ["Pd", "4e", 0, 0, 0.1972], ["Pt", "4e", 0, 0, 0.4093]], "relaxed_in": "r²SCAN", "starting_structure": "a guess, made by putting other elements into another crystal's structure, and relaxing or resizing it with learned potentials"}, "ground_state": {"method": "r²SCAN", "program": "dft", "energy_above_hull_meV_per_atom": 0, "magnetic_order": "ferromagnetic"}, "notes_on_the_results": {"notes": ["The cheapest pair is Pd–Pt (2.81 Å), whose exchange takes 0.14 eV.", "The mean distance to the atoms that were nearest to each site goes from 2.78 to 2.78 Å with Pt on Pd's site (9 Pd and 3 Pt) and from 2.71 to 2.72 Å with Pd on Pt's site (4 Ni, 5 Pt and 3 Pd, which end at 2.60 to 2.81 Å).", "The exchanged atoms' moments: Pt +0.3 μB, against +0.4 on its own site; Pd +0.3 μB, against +0.3 on its own site. Each is counted in a sphere whose size follows the atom's shortest bond, so part of a change can come from that. It changes the crystal's net moment by −0.15 μB.", "A learned potential (PET-OMat) gave DFT its first guesses, and found no other low minimum by pushing the atoms around this pair, leaving aside any in which it goes back. Also relaxed: Ni–Pd (3.76 Å), 0.50 eV higher; Ni–Pt (2.60 Å), 0.51 eV higher. That comparison is only on the relaxation's coarser k-points."]}, "run_times": {"this_property": ["The learned potential PET-OMat, relaxations of a supercell with an antisite pair (60 atoms, 3 defect positions): 25 s on 16 vCPUs (AMD EPYC).", "r²SCAN relaxation in a fixed cell, 4 runs (60 atoms, 3×3×3 k-mesh, spin-polarised): from 2.8 min (3 steps) to 7.5 min (5 steps) on 16 vCPUs (AMD EPYC), summing to 19 min.", "r²SCAN single point, 11 runs (60 atoms, spin-polarised): from 3.1 min (3×3×3 k-mesh) to 14 min (180 k-points) on 16 vCPUs (AMD EPYC), summing to 59 min.", "r²SCAN single point, 2 runs (5 atoms, spin-polarised): 34 s (324 k-points) and 2.5 min (2,160 k-points) on 4 vCPUs (AMD EPYC).", "Together these used 21 vCPU-hours.", "Its runs, timed or not, include those on the perfect crystal."]}}